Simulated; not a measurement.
{"series": "Core-level shifts of the host's atoms around a guest on a site of Ti next to a vacancy of O in rutile TiO₂", "what_changes": "the guest and the charge, and with them at times the shape or the kind of site", "about": "These values are gathered from the members' own records, and the series may have further members that aren't given here. A pair of members is compared in the methods that have both. The methods disagree on it if two put it in opposite orders, each by more than any stated margin, and it's otherwise too close to tell if one is within that margin. Signs are counted likewise. A percentage is null where the mean size is within the margin. Agreement between methods doesn't show that they're right.", "quantities": [{"quantity": "the O 1s shift of any O that is bonded to H, or else of the defect's own O, or else of the one whose bonds it changes most, or if our count of bonds finds none, of the one within 5.5 Å that has the largest initial-state shift, against its own site in the perfect crystal (or, if it's on none, the mean of the sites), in eV", "methods_and_checks": ["Each is a ΔSCF shift in VASP, with a whole core hole, on r²SCAN's structure in a cell of 144 sites, and is positive for a higher binding energy. A small v is a vacancy. This method missed its lab check: r²SCAN's shifts of hosts' atoms were a mean 56% off those measured for the same bonds at surfaces, at interfaces and in films, mostly too large at charged defects and too small at neutral ones, and its shifts of guests were 89% off. That of Si–H in silicon had the wrong sign, and no metal's line was checked."], "members": [{"member": "Al_Ti–v_O(+1)", "note": "The O is on or near a site of its own, 1.9 Å from the nearest part of the defect, and has 1 Al at 1.87 Å and 2 Ti at 1.93 to 1.98 Å.", "r²SCAN": 0.04, "HSE06": 0.02, "PBEsol": 0.03}, {"member": "Ga_Ti–v_O(+1)", "note": "The O is on or near a site of its own, 1.9 Å from the nearest part of the defect, and has 1 Ga at 1.89 Å and 2 Ti at 1.90 to 2.05 Å.", "r²SCAN": 0.29, "HSE06": 0.28, "PBEsol": 0.28}, {"member": "Mg_Ti–v_O(0)", "note": "The O is on or near a site of its own, 1.9 Å from the nearest part of the defect, and has 2 Ti at 1.85 to 1.87 Å and 1 Mg at 1.94 Å. Another O's initial-state shift in r²SCAN is the other way, +0.47 eV against this one's -0.33.", "r²SCAN": -0.13, "HSE06": -0.17, "PBEsol": -0.11}], "agreement": {"margin": 0.1, "all methods": {"on_each_member's_sign": {"agree": 2, "disagree": 0, "too_close_to_tell": 1}, "on_each_pair's_order": {"agree": 3, "disagree": 0}}, "HSE06 against r²SCAN": {"on_each_member's_sign": {"agree": 2, "disagree": 0, "too_close_to_tell": 1}, "on_each_pair's_order": {"agree": 3, "disagree": 0}, "mean_difference": -0.0233, "mean_absolute_difference_as_percent_of_the_mean_size": 15.2, "mean_absolute_difference_in_changes_between_members_as_percent_of_their_mean_size": 7.1}, "PBEsol against r²SCAN": {"on_each_member's_sign": {"agree": 2, "disagree": 0, "too_close_to_tell": 1}, "on_each_pair's_order": {"agree": 3, "disagree": 0}, "mean_difference": 0.0, "mean_absolute_difference_as_percent_of_the_mean_size": 8.7, "mean_absolute_difference_in_changes_between_members_as_percent_of_their_mean_size": 7.1}}}, {"quantity": "the Ti 2p shift of the defect's own Ti, or else of the one whose bonds it changes most, or if our count of bonds finds none, of the one within 5.5 Å that has the largest initial-state shift, against its own site in the perfect crystal (or, if it's on none, the mean of the sites), in eV", "methods_and_checks": ["Each is a ΔSCF shift in VASP, with a whole core hole, on r²SCAN's structure in a cell of 144 sites, and is positive for a higher binding energy. A small v is a vacancy. This method missed its lab check: r²SCAN's shifts of hosts' atoms were a mean 56% off those measured for the same bonds at surfaces, at interfaces and in films, mostly too large at charged defects and too small at neutral ones, and its shifts of guests were 89% off. That of Si–H in silicon had the wrong sign, and no metal's line was checked."], "members": [{"member": "Al_Ti–v_O(+1)", "note": "The Ti is on or near a site of its own, 2.2 Å from the nearest part of the defect, and has 5 O at 1.77 to 1.97 Å.", "r²SCAN": -0.26, "HSE06": -0.33, "PBEsol": -0.25}, {"member": "Ga_Ti–v_O(+1)", "note": "The Ti is on or near a site of its own, 2.3 Å from the nearest part of the defect, and has 5 O at 1.78 to 1.93 Å.", "r²SCAN": -0.31, "HSE06": -0.39, "PBEsol": -0.28}, {"member": "Mg_Ti–v_O(0)", "note": "The Ti is on or near a site of its own, 2.3 Å from the nearest part of the defect, and has 5 O at 1.77 to 1.93 Å.", "r²SCAN": -0.31, "HSE06": -0.39, "PBEsol": -0.28}], "agreement": {"margin": 0.1, "all methods": {"on_each_member's_sign": {"agree": 3, "disagree": 0}, "on_each_pair's_order": {"agree": 0, "disagree": 0, "too_close_to_tell": 3}}, "HSE06 against r²SCAN": {"on_each_member's_sign": {"agree": 3, "disagree": 0}, "on_each_pair's_order": {"agree": 0, "disagree": 0, "too_close_to_tell": 3}, "mean_difference": -0.0767, "mean_absolute_difference_as_percent_of_the_mean_size": 26.1, "mean_absolute_difference_in_changes_between_members_as_percent_of_their_mean_size": null}, "PBEsol against r²SCAN": {"on_each_member's_sign": {"agree": 3, "disagree": 0}, "on_each_pair's_order": {"agree": 0, "disagree": 0, "too_close_to_tell": 3}, "mean_difference": 0.0233, "mean_absolute_difference_as_percent_of_the_mean_size": 8.0, "mean_absolute_difference_in_changes_between_members_as_percent_of_their_mean_size": null}}}]}